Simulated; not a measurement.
{"formula": "Ce2O(CN2)2", "space_group": "C2/c", "property": "band gap", "method": {"name": "HSE06, without phonons or spin–orbit coupling", "program": "dft", "known_error": "We have no test on such magnets, and in our tests on 44 magnetic insulators of 3d metals HSE06 missed the measured gap by 0.7 eV on average."}, "notes": ["The least direct gap is taken within one spin.", "HSE06's band edges were sought on its k-mesh, at points where the ground state's bands lie at or near their edges, and where its own levels pointed to a narrower gap. So a place that symmetry doesn't fix is usually taken from those bands, and is only rough.", "Coordinates of k are in the reciprocal axes of the conventional cell.", "The remaining notes are on the crystal's structure and ground state.", "r²SCAN leaves the 4f electron of trivalent Ce at the Fermi level, which can make an insulator a metal. A partly filled 4f shell has several states in r²SCAN, and a calculation can end in one that is up to 0.1 eV per atom above the lowest.", "r²SCAN can choose the wrong magnetic order, or give one to a crystal that really has none."], "caution": "The crystal's structure or ground state is in some doubt; see the notes after the results.", "structure": {"cell": {"a": 13.441, "b": 6.169, "c": 6.06, "beta": 104.9}, "sites": [["Ce", "8f", 0.1004, 0.2144, 0.0747], ["C", "8f", 0.1529, 0.274, 0.6106], ["O", "4e", 0, 0.97, 0.25], ["N", "8f", 0.0925, 0.3835, 0.4662], ["N", "8f", 0.2086, 0.1572, 0.754]], "relaxed_in": "r²SCAN", "starting_structure": "a guess, made by putting other elements into another crystal's structure, and relaxing or resizing it with learned potentials"}, "values": {"band_gap_eV": 3.63, "gap_type": "indirect, but nearly direct", "valence_top_at": "zone-boundary point k = (0.5, 0.5, 0)", "conduction_bottom_at": "near k = (0.25, 0.25, −0.25)", "least_direct_gap_eV": 3.66, "least_direct_gap_at": "near k = (0.25, 0.25, −0.25)"}, "ground_state": {"method": "r²SCAN", "program": "dft", "energy_above_hull_meV_per_atom": 7, "band_gap_eV": 0.82, "magnetic_order": "ferromagnetic", "kind_of_order_is_decided_in_this_method": false}, "notes_on_the_results": {"notes": ["Both edges belong to the majority spin.", "The remaining notes are on the crystal's structure and ground state.", "The magnetic order is undecided, since the lowest states are too close to rank with confidence.", "The gap depends on the order: in r²SCAN and on the same k-points, another state, with a net moment of 1.0 μB per formula unit, has a gap that is 0.06 eV wider."]}, "run_times": {"this_property": ["HSE06 single point with band energies, with its SCF unconverged, 2 runs (18 atoms, 32 k-points, bands at 3 k-points, spin-polarised): 74 s to 3.9 min each on 16 vCPUs (Intel Xeon).", "PBEsol+U single point, with its SCF unconverged, 2 runs (18 atoms, 15 k-points, spin-polarised): 6.8 to 7.8 min each on 4 vCPUs (Intel Xeon).", "PBEsol+U single point, 2 runs (18 atoms, 15 k-points, spin-polarised): 22 s to 6.3 min each on 4 vCPUs (Intel Xeon).", "PBEsol+U search for the lowest filling of the orbitals (18 atoms, 15 k-points, spin-polarised, light settings): 61 s on 4 vCPUs (Intel Xeon).", "HSE06 single point with band energies (18 atoms, 32 k-points, bands at 3 k-points, spin-polarised): 5.0 min on 16 vCPUs (Intel Xeon).", "Together these used 4.2 vCPU-hours."]}}